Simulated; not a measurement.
{"film": "amorphous In–Ga–Zn oxide (In:Ga:Zn = 5:1:3)", "defect": "an added H₂ molecule", "series": "H₂ molecules in amorphous In–Ga–Zn oxide (In:Ga:Zn = 5:1:3), from site to site", "method": "Plane-wave PAW DFT in our DFT code, at the one k-point (¼, ¼, ¼) and at the film's own fixed lattice. r²SCAN found the structures, with the middle of a smooth cutoff at 330 eV in the searches and then at 540 eV. HSE06, DD-PBE0 and HISS are single points at those structures, at 510 eV. DD-PBE0 has 1/ε∞ = 0.255 of exact exchange, by the film's calculated ε∞, and HISS is a double range-separated hybrid. An even number of electrons was relaxed without spin, and then tested for a lower magnetic state in r²SCAN, but in the hybrids only at saddles with a narrow gap. \"HSE06, relaxed\" is no single point, but has each structure converged again in HSE06. At each charge DFT relaxed starting structures about the site, and for a full shell that stayed there a learned potential proposed more. The lowest form at the site was taken, which needn't be the lowest in the cell. Where hops were searched, it then settled, step by step, into any lower minimum that it reaches with its electrons kept, either over less than 0.2 eV or, if that minimum is no hop away, by a way no higher than its lowest hop. Values are for the settled form unless they say otherwise. Only intact H₂ was searched, and a split pair may lie lower. Its turning is treated as a harmonic vibration, which is crude in a wide void. A hop moves an O or H by over 1.5 Å to another site, or changes what an H is bonded to. It keeps any trapped electrons at every minimum and saddle on its way, and in r²SCAN has a barrier back of at least 0.15 eV. Its barrier is r²SCAN's highest saddle over the start, with no zero-point energy or correction for images. Where it has several, those within 0.1 eV of that one were tested too, and some lower ones, as where its prefactor is large. Its rate adds the waiting time over any of them that lengthens the wait by a quarter or more in some method. An untested one may still be the slowest. A rate is along that one way, and counts no time in any minimum but the start. A hop's end may fall further. A single hop may be undone, so these aren't the activation energies of diffusion. Climbing-image nudged elastic bands (NEBs) ran towards the likeliest neighbouring minima. A saddle was sought at each hump, and any that converged was relaxed down both sides, until saddles, or NEBs with no hump, joined the two ends, or a few rounds had run. The lowest hops found are given, with each sort of end in turn. Rates are from harmonic transition-state theory with quantum modes and no thermal expansion, times Skodje and Truhlar's tunnelling factor for a parabolic barrier. A prefactor is one saddle's rate divided by exp(−barrier/kT), so it includes the zero-point energy, which the barrier leaves out. Every method's rate has r²SCAN's prefactor, in which any other mode within 15 cm⁻¹ of zero counts as 15. The modes are the whole cell's, at the lower cutoff. Structures and charges are r²SCAN's. In, Ga and Zn count as bonded to O within 2.65, 2.35 and 2.5 Å, and to H within 2.45, 2.2 and 2.25. A bond to O is broken or made if it passes that by 0.15 Å on both sides. Coordinates are in Å from the O, the vacant site, the H or the middle of two H.", "film's_making": "The film is modelled by 6 cubic, periodic and stoichiometric cells of 168 atoms, with no surface and no hydrogen of their own. A learned potential cooled each from a melt, at 10 K/ps from 1,900 to 700 K, at no pressure. 2 more of this film's cells were dropped for beginning to crystallise. r²SCAN relaxed the cells to zero pressure, though a cube keeps a shear stress of about 1 GPa, and aged them: it put a vacancy (neutral, and +2) or a proton at each O, or a hydride beside each metal atom, relaxed, undid that and relaxed again, and kept any form that was over 0.04 eV lower with no O–O or metal–metal bond. A wider search can still find lower ones. A sputtered or ALD film isn't made so, and its structure may differ.", "known_errors": "At 34 sites r²SCAN's search was repeated with twice the effort and another seed. Of their 50 lowest barriers, 37 stayed within 0.05 eV. The rest moved by a median of 24%, and three several-fold, mostly as the defect began in another form. At the full cutoff and with opposite finite differences, 12 hops' r²SCAN prefactors moved by 0.08 of a decade (root mean square; 20%), but the harmonic approximation itself wasn't tested. Converged again in cells eight times as large, in r²SCAN at the lower cutoff, 61 barriers moved by 0.10 eV (root mean square; 12% of their mean), and most where the defect rearranges the film widely. Nine more had saddles whose filled level lay over r²SCAN's conduction edge or within 0.3 eV of it, and at least four of those ionised. Even with their electrons kept at the defect, the nine fell by 25% on average (17% in HSE06 at those structures), and two by over 75%. At the same structures, 31 r²SCAN barriers differed in VASP by 0.05 eV (root mean square; 6%). Against the RPA at the same structures, 36 barriers of defects with H were on average 12% lower in r²SCAN, and 7 to 8% in HSE06 and DD-PBE0, while HISS's scattered by 12%. For 24 of bare vacancies, the root mean square difference was 5% in HSE06 and DD-PBE0, 10% in r²SCAN and 14% in HISS.", "lab_check": "We found no measured barrier or rate that is known to be this defect's, so these values are unchecked. Models of films' anneals and transistors' drift that were built on like calculations have missed their tests against measurements.", "cell": {"atoms": "In40 Ga8 Zn24 O96", "side_Å": 12.97, "film's_density_g/cm³": 6.31}, "site": "cell 2, site 94, an O that was chosen beside its cell's widest void", "charges": [{"charge": "0", "start": {"hydrogen_is": "H₂", "hydrogen": [{"nearest_O_Å": 2.325, "its_metals": "Zn at 2.24 Å (4 O)", "other_H_Å": 0.751, "Bader_charge_e": -0.08}, {"nearest_O_Å": 2.133, "other_H_Å": 0.751, "Bader_charge_e": 0.06}]}, "search": "33 relaxations at neighbouring places, 42 NEBs and 47 saddles", "hops": [{"hop": "from H₂ to one H on metal and a hydroxyl", "saddles_on_the_way": 1, "H_moves_Å": [0.95, 2.29], "film's_change": {"furthest_move": "Zn by 1.03 Å", "move_over_0.5_Å": "1 Zn, 4 O and 2 In", "bonds_broken": "3 In–O and 4 Zn–O", "bonds_made": "1 Zn–O"}, "saddle": {"its_unstable_mode_moves_most": "H", "hydrogen": [{"nearest_O_Å": 2.252, "its_metals": "Zn at 1.89 Å (4 O)", "other_H_Å": 0.968, "Bader_charge_e": -0.39}, {"nearest_O_Å": 1.289, "next_O_Å": 2.72, "between_those_O_Å": 3.28, "nearest_O's_metals": "In at 2.10 Å (6 O), In at 2.25 Å (6 O), In at 2.61 Å (6 O)", "other_H_Å": 0.968, "Bader_charge_e": 0.38}], "atoms_within_3.5_Å_of_the_moving_H_xyz": "H 0.00 0.00 0.00; H 0.30 0.80 0.46; O -0.54 -0.96 -0.66; In -0.83 0.26 -2.52; Zn -1.32 -1.59 1.70; O 0.06 2.07 -1.77; Zn 1.00 2.53 0.16; O 2.31 -0.43 1.82; In 0.19 -2.93 -0.81; O -0.45 -0.49 2.97; O 2.63 -0.21 -1.68; O -2.90 -0.15 1.18; O -2.86 0.27 -1.55; O 0.02 -3.03 1.41; In -2.96 1.67 0.11; In 3.43 0.35 0.18; In -3.08 -1.55 -0.50", "imaginary_wavenumber_cm⁻¹": 880}, "end": {"hydrogen_is": "one H on metal and a hydroxyl", "hydrogen": [{"nearest_O_Å": 2.499, "its_metals": "Zn at 1.73 Å (3 O), In at 1.93 Å (5 O)", "other_H_Å": 3.082, "Bader_charge_e": -0.42}, {"nearest_O_Å": 1.004, "next_O_Å": 1.66, "between_those_O_Å": 2.65, "nearest_O's_metals": "In at 2.09 Å (6 O), In at 2.18 Å (6 O)", "other_H_Å": 3.082, "Bader_charge_e": 0.62}]}, "end_over_the_start_eV": {"r²SCAN": -0.49, "HSE06": -0.63, "DD-PBE0": -0.63, "HISS": -0.64}, "barrier_eV": {"r²SCAN": 0.41, "HSE06": 0.47, "DD-PBE0": 0.48, "HISS": 0.64, "HSE06, relaxed": 0.47}, "barrier's_range_across_methods": {"eV": 0.23, "percent_of_their_mean": 47}, "zero-point_change_eV": -0.1, "rates": {"100 °C": {"prefactor_THz": 340.0, "log10_of_the_rate_per_second": {"r²SCAN": 9.0, "HSE06": 8.2, "DD-PBE0": 8.1, "HISS": 5.9, "HSE06, relaxed": 8.2}, "range_in_decades": 3.1, "H's_rate_over_D's": 3.7}, "250 °C": {"prefactor_THz": 110.0, "log10_of_the_rate_per_second": {"r²SCAN": 10.1, "HSE06": 9.5, "DD-PBE0": 9.4, "HISS": 7.9, "HSE06, relaxed": 9.6}, "range_in_decades": 2.2, "H's_rate_over_D's": 2.7}, "400 °C": {"prefactor_THz": 59.0, "log10_of_the_rate_per_second": {"r²SCAN": 10.7, "HSE06": 10.3, "DD-PBE0": 10.2, "HISS": 9.0, "HSE06, relaxed": 10.3}, "range_in_decades": 1.7, "H's_rate_over_D's": 2.3}}, "notes": ["At the end, relaxing in HSE06 led to another structure, with a move of 0.5 Å, so that has no value."]}, {"hop": "from H₂ to one H on metal and a hydroxyl", "saddles_on_the_way": 1, "H_moves_Å": [0.74, 1.81], "film's_change": {"furthest_move": "Zn by 0.75 Å", "move_over_0.5_Å": "1 Zn and 2 O", "bonds_broken": "1 Zn–O", "bonds_made": "1 Zn–O"}, "saddle": {"its_unstable_mode_moves_most": "H", "hydrogen": [{"nearest_O_Å": 2.258, "its_metals": "Zn at 1.75 Å (3 O)", "other_H_Å": 0.936, "Bader_charge_e": -0.35}, {"nearest_O_Å": 1.322, "next_O_Å": 2.75, "between_those_O_Å": 3.11, "nearest_O's_metals": "In at 2.13 Å (6 O), In at 2.19 Å (5 O), In at 2.29 Å (6 O)", "its_metals": "Zn at 2.00 Å (3 O)", "other_H_Å": 0.936, "Bader_charge_e": 0.35}], "atoms_within_3.5_Å_of_the_moving_H_xyz": "H 0.00 0.00 0.00; H 0.12 -0.15 0.92; O -0.18 0.25 -1.28; Zn 1.22 1.21 1.03; In -1.13 2.22 -1.12; In -1.04 -1.57 -1.99; O 2.67 0.64 -0.10; O 0.53 2.80 0.13; In 1.92 -0.08 -2.13; O -0.92 -2.86 -0.13; O -1.95 0.83 2.23; In -3.13 -0.05 0.63; O 2.45 -1.89 -1.11; O -2.97 1.44 -0.79; O 1.58 1.08 2.90", "imaginary_wavenumber_cm⁻¹": 694}, "end": {"hydrogen_is": "one H on metal and a hydroxyl", "hydrogen": [{"nearest_O_Å": 2.372, "its_metals": "Zn at 1.63 Å (3 O)", "other_H_Å": 1.354, "Bader_charge_e": -0.43}, {"nearest_O_Å": 1.02, "next_O_Å": 2.8, "between_those_O_Å": 3.13, "nearest_O's_metals": "In at 2.17 Å (6 O), In at 2.26 Å (5 O), In at 2.35 Å (6 O)", "other_H_Å": 1.354, "Bader_charge_e": 0.54}]}, "end_over_the_start_eV": {"r²SCAN": 0.24, "HSE06": 0.21, "DD-PBE0": 0.21, "HISS": 0.34}, "barrier_eV": {"r²SCAN": 0.41, "HSE06": 0.45, "DD-PBE0": 0.46, "HISS": 0.64, "HSE06, relaxed": 0.46}, "barrier's_range_across_methods": {"eV": 0.23, "percent_of_their_mean": 48}, "zero-point_change_eV": -0.08, "rates": {"100 °C": {"prefactor_THz": 120.0, "log10_of_the_rate_per_second": {"r²SCAN": 8.6, "HSE06": 8.0, "DD-PBE0": 7.8, "HISS": 5.4, "HSE06, relaxed": 7.9}, "range_in_decades": 3.2, "H's_rate_over_D's": 2.4}, "250 °C": {"prefactor_THz": 58.0, "log10_of_the_rate_per_second": {"r²SCAN": 9.8, "HSE06": 9.4, "DD-PBE0": 9.3, "HISS": 7.6, "HSE06, relaxed": 9.4}, "range_in_decades": 2.3, "H's_rate_over_D's": 2.1}, "400 °C": {"prefactor_THz": 38.0, "log10_of_the_rate_per_second": {"r²SCAN": 10.5, "HSE06": 10.2, "DD-PBE0": 10.1, "HISS": 8.8, "HSE06, relaxed": 10.2}, "range_in_decades": 1.8, "H's_rate_over_D's": 2.0}}, "notes": ["At the end, relaxing in HSE06 led to another structure, with a move of 0.5 Å, so that has no value."]}, {"hop": "H₂ moves to another place", "saddles_on_the_way": 1, "H_moves_Å": [4.4, 4.14], "film's_change": {"furthest_move": "O by 0.43 Å"}, "saddle": {"its_unstable_mode_moves_most": "H", "hydrogen": [{"nearest_O_Å": 2.099, "its_metals": "In at 2.39 Å (6 O), In at 2.44 Å (6 O)", "other_H_Å": 0.751, "Bader_charge_e": -0.06}, {"nearest_O_Å": 2.165, "other_H_Å": 0.751, "Bader_charge_e": 0.04}], "atoms_within_3.5_Å_of_the_moving_H_xyz": "H 0.00 0.00 0.00; H -0.32 -0.01 0.68; O 2.00 0.82 0.03; O -0.49 1.27 -1.75; In -2.25 1.09 -0.32; O -2.17 -0.36 1.61; O 1.04 -2.03 1.51; In 0.70 2.58 -0.61; In -1.13 -2.15 1.33; In 2.56 -1.18 0.16; O -1.23 -2.77 -0.82; O -1.29 2.82 0.56; O -2.85 -0.65 -1.40; In 2.23 1.20 2.19; O 1.98 -2.28 -1.64", "imaginary_wavenumber_cm⁻¹": 216}, "end": {"hydrogen_is": "H₂", "hydrogen": [{"nearest_O_Å": 1.927, "other_H_Å": 0.755, "Bader_charge_e": 0.07}, {"nearest_O_Å": 2.129, "its_metals": "In at 2.43 Å (6 O)", "other_H_Å": 0.755, "Bader_charge_e": -0.1}]}, "end_over_the_start_eV": {"r²SCAN": 0.17, "HSE06": 0.16, "DD-PBE0": 0.16, "HISS": 0.16, "HSE06, relaxed": 0.16}, "barrier_eV": {"r²SCAN": 0.48, "HSE06": 0.52, "DD-PBE0": 0.52, "HISS": 0.6, "HSE06, relaxed": 0.51}, "barrier's_range_across_methods": {"eV": 0.12, "percent_of_their_mean": 22}, "zero-point_change_eV": 0.0, "rates": {"100 °C": {"prefactor_THz": 3.5, "log10_of_the_rate_per_second": {"r²SCAN": 6.0, "HSE06": 5.5, "DD-PBE0": 5.5, "HISS": 4.4, "HSE06, relaxed": 5.6}, "range_in_decades": 1.6, "H's_rate_over_D's": 1.3}, "250 °C": {"prefactor_THz": 3.5, "log10_of_the_rate_per_second": {"r²SCAN": 7.9, "HSE06": 7.5, "DD-PBE0": 7.5, "HISS": 6.8, "HSE06, relaxed": 7.6}, "range_in_decades": 1.1, "H's_rate_over_D's": 1.3}, "400 °C": {"prefactor_THz": 3.5, "log10_of_the_rate_per_second": {"r²SCAN": 8.9, "HSE06": 8.7, "DD-PBE0": 8.6, "HISS": 8.1, "HSE06, relaxed": 8.7}, "range_in_decades": 0.9, "H's_rate_over_D's": 1.3}}}]}], "note_on_the_runs": "A run of rough relaxations has up to four, with the time of all and the steps of the longest.", "run_times": ["rough r²SCAN relaxations of a search, in our DFT code, 9 runs (170 atoms): 119 to 696 s each on 8 vCPUs (AMD EPYC, Intel Xeon).", "rough r²SCAN bands, with their saddles and descents, in our DFT code, 42 runs (170 atoms): 105 to 3,338 s each on 8 vCPUs (AMD EPYC, Intel Xeon).", "r²SCAN saddle search and single point, in our DFT code, 3 runs (170 atoms): 261 to 397 s each on 8 vCPUs (AMD EPYC).", "single points in HSE06, DD-PBE0, HISS, with the search for lower states, in our DFT code, 6 runs (170 atoms): 37 to 49 s each on one H200.", "HSE06 saddle search and single point, in our DFT code, 3 runs (170 atoms): 28 to 40 s each on one H200.", "r²SCAN relaxation and single point, in our DFT code, 3 runs (170 atoms): 223 to 403 s each on 8 vCPUs (AMD EPYC).", "HSE06 relaxation and single point, in our DFT code, 3 runs (170 atoms): 22 to 46 s each on one H200.", "the whole cell's rough r²SCAN force constants, by finite differences, in our DFT code, 4 runs (170 atoms): 173 to 223 s each on one H200."]}